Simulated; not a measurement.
{"property": "how strain changes a point defect's energies", "host": "zircon-type ZrSiO4", "formula": "ZrSiO4", "defect": "La on a site of Zr", "symbol": "La_Zr", "method": "Plane-wave PAW DFT, in a supercell of 180 sites with one k-point away from Γ, Gaussian smearing of 0.01 eV and no symmetry, at 0 K and without vibrations, dispersion or spin–orbit coupling. Each charge starts from its own lowest site, structure and spin, which a search of many sites, rebonded shapes and random moves had found in r²SCAN and HSE06, without strain and with an older build. HSE06 relaxed the atoms to 0.005 eV/Å without strain, and to 0.01 at each strain of the series. DD-r²SCAN, r²SCAN and HSEsol each moved the atoms again, without strain. Each method has its own lattice and elastic constants, and its cutoff's middle is 510 eV in HSE06, 570 eV in DD-r²SCAN, 570 eV in r²SCAN and 570 eV in HSEsol. DD-r²SCAN is a dielectric-dependent global hybrid on r²SCAN, whose 25.7% of exact exchange is the inverse of r²SCAN's optical permittivity. Each relaxed cell was searched for lower electronic states, with an open shell's net spin held. A strained one starts from the unstrained structure and magnetic order, so another form may come lower under strain. Dipoles come from the stress less the perfect supercell's, averaged over the defect's own symmetry. Charged formation energies have Kumagai and Oba's correction, with r²SCAN's static permittivity and its slope in the strain. Their dipoles take the band edge's own slope, in place of the program's estimated offset.", "known_error": "Against measurements, and as a share of their mean size, HSE06 missed the volumes of 12 dopants in Si, Ge, GaAs and diamond by 20% on average, the pressure shifts of 16 levels in Si, Ge, GaAs and InP by 19%, and the traceless dipoles of 6 defects in Si and diamond by 26%, with every clear sign right. Most of those levels' shifts are largely the band's own. No other host was checked, and so no oxide or nitride.", "definitions": "Strain and stress are positive in tension. The conventional cell's a lies along x and its b in the plane of x and y, and tensors are listed as xx, yy, zz, yz, xz and xy. The elastic dipole is minus the formation energy's slope in the strain, with the atoms' chemical potentials fixed. The relaxation volume is that energy's slope in the pressure, where 1 Å³ is 6.24 meV/GPa. It's the crystal's change of volume at a fixed number of sites. An atom's listed neighbours are only its nearest, and may leave out bonds that are over about a tenth longer. A charged defect's values depend on where its electrons go, and have the Fermi level tied to the valence band's top unless they name the conduction band. Where a strain splits either edge, dipoles and slopes take its mean, while the series takes the highest valence state and the lowest conduction one. Under biaxial strain the crystal is a film on the named plane with a free face, and under uniaxial stress a bar along the named direction with free sides, both by linear elasticity. Slopes are for the printed orientation under each equivalent plane or direction. The series takes at each sign the one that lowers the energy most, as if the defect could turn. Each charge is oriented and turned by itself, so the difference of two charges' printed slopes needn't be a level's. The values hold only for the printed form and its copies under the host's symmetry. Any form on an unlike site or along an unlike bond wasn't strained, though it can lie close in energy and have slopes of the other sign.", "notes": ["All the methods share a supercell and k-point that needn't have the host's symmetry. Where an unpaired electron has nearly equal orbitals to choose from, that can pick one or turn the dipole.", "r²SCAN has no value for the charge +1, since an atom moved 0.46 Å from HSE06's structure.", "r²SCAN has no value for the charge 0, since an atom moved 0.45 Å from HSE06's structure."], "host_crystal": {"space_group": "I4_1/amd", "a_b_c_Å": {"HSE06": [6.616, 6.616, 5.966], "DD-r²SCAN": [6.585, 6.585, 5.952], "r²SCAN": [6.623, 6.623, 5.988], "HSEsol": [6.574, 6.574, 5.936]}, "volume_per_atom_Å3": {"HSE06": 10.88, "DD-r²SCAN": 10.75, "r²SCAN": 10.94, "HSEsol": 10.69}, "bulk_modulus_GPa": {"HSE06": 223, "DD-r²SCAN": 238, "r²SCAN": 223, "HSEsol": 236}, "elastic_constants_in_HSE06_GPa": {"C11": 415, "C12": 65, "C13": 156, "C33": 491, "C44": 111, "C66": 50}, "band_gap_eV": {"HSE06": 6.49, "DD-r²SCAN": 7.79, "r²SCAN": 5.24, "HSEsol": 6.54}, "gap_under_pressure_meV_per_GPa": {"HSE06": 27.5, "DD-r²SCAN": 26.8, "r²SCAN": 27.6, "HSEsol": 25.3}, "dipole_to_add_per_unit_charge_for_the_conduction_band_in_HSE06_eV": [6.3, 6.3, 5.6, 0.0, 0.0, 0.0]}, "states": [{"charge": 1, "net_spin_μB": 2, "structure_in_HSE06": {"point_group_within_0.04_Å": "1", "in_words": "One La has 8 O at 2.30 to 2.59 Å and 2 Si at 3.06 to 3.13 Å, and lies on a site of Zr, which in the perfect crystal has 8 neighbours at a mean 2.20 Å. The host's other largest moves are O by 0.55 Å, O by 0.39 Å and O by 0.36 Å. The largest moments, in μB, are 0.51 on O, 0.49 on O, 0.32 on O and 0.32 on O.", "nearest_atoms_Å": ["La 0.00 0.00 0.00", "O -2.27 0.06 -0.37", "O 2.29 0.07 -0.35", "O 0.04 2.29 0.41", "O -1.23 0.03 2.08", "O 0.03 -2.41 0.34", "O 0.00 -1.21 -2.10", "O 0.01 1.34 -2.05", "O 1.35 -0.11 2.21", "Si 0.01 0.10 -3.06", "Si -0.04 0.03 3.13", "O 3.19 -1.11 3.39", "O -0.24 -4.78 0.79", "O -1.16 -6.51 1.93"]}, "Bader_charges_and_volumes_in_HSE06": "La +2.27 e and 15.9 Å³; the perfect host's O -1.53 e and 13.3 Å³; the perfect host's Si +3.30 e and 2.8 Å³; the perfect host's Zr +2.81 e and 9.5 Å³", "elastic_dipole_eV": {"HSE06": [25.5, 24.6, 30.9, 1.0, -1.8, 0.1], "DD-r²SCAN": [29.5, 25.7, 32.2, 1.1, -0.9, -0.2], "HSEsol": [25.5, 24.8, 30.7, 1.0, -2.0, 0.1]}, "relaxation_volume_Å3": {"HSE06": 18.8, "DD-r²SCAN": 19.2, "HSEsol": 17.9}, "relaxation_volume_with_the_Fermi_level_at_the_conduction_band_Å3": {"HSE06": 23.2, "DD-r²SCAN": 23.5, "HSEsol": 21.9}, "slopes_of_the_formation_energy": {"meV_per_%_of_biaxial_strain": {"(0 0 1)": {"HSE06": -305, "DD-r²SCAN": -348, "HSEsol": -310}}, "meV_per_%_of_strain_under_uniaxial_stress": {"[1 0 0]": {"HSE06": -151, "DD-r²SCAN": -186, "HSEsol": -151}, "[0 1 0]": {"HSE06": -141, "DD-r²SCAN": -145, "HSEsol": -142}}}}, {"charge": 0, "net_spin_μB": 1, "structure_in_HSE06": {"point_group_within_0.04_Å": "1", "in_words": "One La has 8 O at 2.31 to 2.47 Å and 2 Si at 3.05 to 3.08 Å, and lies on a site of Zr, which in the perfect crystal has 8 neighbours at a mean 2.20 Å. The host's other largest moves are O by 0.54 Å and O by 0.40 Å. The largest moments, in μB, are 0.52 on O and 0.32 on O.", "nearest_atoms_Å": ["La 0.00 0.00 0.00", "O -2.28 0.05 -0.39", "O 2.28 0.04 -0.39", "O 0.01 2.30 0.37", "O 0.03 -2.43 0.31", "O 1.29 0.02 2.07", "O -1.28 0.01 2.08", "O 0.00 -1.23 -2.13", "O 0.01 1.33 -2.08", "Si 0.00 0.04 3.05", "Si 0.00 0.08 -3.08", "O -0.24 -4.79 0.77", "O -1.17 -6.52 1.90"]}, "Bader_charges_and_volumes_in_HSE06": "La +2.27 e and 15.8 Å³", "elastic_dipole_eV": {"HSE06": [25.6, 22.9, 30.6, 0.5, 0.1, -1.1], "DD-r²SCAN": [26.5, 24.9, 32.2, 0.2, 0.0, -0.9], "HSEsol": [26.0, 23.0, 30.5, 0.7, 0.0, -1.1]}, "relaxation_volume_Å3": {"HSE06": 18.3, "DD-r²SCAN": 18.2, "HSEsol": 17.5}, "slopes_of_the_formation_energy": {"meV_per_%_of_biaxial_strain": {"(0 0 1)": {"HSE06": -291, "DD-r²SCAN": -311, "HSEsol": -298}}, "meV_per_%_of_strain_under_uniaxial_stress": {"[1 0 0]": {"HSE06": -153, "DD-r²SCAN": -156, "HSEsol": -157}, "[0 1 0]": {"HSE06": -125, "DD-r²SCAN": -139, "HSEsol": -125}}}}, {"charge": -1, "net_spin_μB": 0, "structure_in_HSE06": {"point_group_within_0.1_Å": "-42m", "in_words": "One La has 8 O at 2.32 to 2.46 Å and 2 Si at 3.05 Å, and lies on a site of Zr, which in the perfect crystal has 8 neighbours at a mean 2.20 Å.", "nearest_atoms_Å": ["La 0.00 0.00 0.00", "O 2.29 -0.01 -0.37", "O -0.01 -2.29 0.37", "O 0.01 2.29 0.37", "O -2.29 0.01 -0.37", "O 0.00 1.29 -2.09", "O 0.00 -1.29 -2.09", "O 1.29 0.00 2.09", "O -1.29 0.00 2.09", "Si 0.00 0.00 -3.05", "Si 0.00 0.00 3.05"]}, "Bader_charges_and_volumes_in_HSE06": "La +2.26 e and 15.5 Å³", "elastic_dipole_eV": {"HSE06": [24.4, 24.4, 26.2, 0.0, 0.0, 0.0], "DD-r²SCAN": [25.8, 25.8, 27.5, 0.0, 0.0, 0.0], "r²SCAN": [24.2, 24.2, 26.1, 0.0, 0.0, 0.0], "HSEsol": [25.0, 25.0, 26.1, 0.0, 0.0, 0.0]}, "relaxation_volume_Å3": {"HSE06": 17.8, "DD-r²SCAN": 17.6, "r²SCAN": 17.7, "HSEsol": 17.1}, "relaxation_volume_with_the_Fermi_level_at_the_conduction_band_Å3": {"HSE06": 13.4, "DD-r²SCAN": 13.3, "r²SCAN": 13.2, "HSEsol": 13.1}, "slopes_of_the_formation_energy": {"meV_per_%_of_biaxial_strain": {"(0 0 1)": {"HSE06": -322, "DD-r²SCAN": -342, "r²SCAN": -316, "HSEsol": -336}}, "meV_per_%_of_strain_under_uniaxial_stress": {"[1 0 0], [0 1 0]": {"HSE06": -154, "DD-r²SCAN": -162, "r²SCAN": -151, "HSEsol": -159}}}}], "levels": [{"transition": "(+1/0)", "above_the_valence_band_eV": {"HSE06": 0.14, "DD-r²SCAN": 0.73, "HSEsol": 0.12}, "growth_of_its_distance_from_the_valence_band_meV_per_GPa": {"HSE06": -3, "DD-r²SCAN": -6, "HSEsol": -2}, "growth_of_its_distance_from_the_conduction_band_meV_per_GPa": {"HSE06": 31, "DD-r²SCAN": 33, "HSEsol": 27}}, {"transition": "(0/-1)", "above_the_valence_band_eV": {"HSE06": 0.47, "DD-r²SCAN": 1.06, "HSEsol": 0.43}, "growth_of_its_distance_from_the_valence_band_meV_per_GPa": {"HSE06": -3, "DD-r²SCAN": -4, "HSEsol": -3}, "growth_of_its_distance_from_the_conduction_band_meV_per_GPa": {"HSE06": 31, "DD-r²SCAN": 31, "HSEsol": 28}}], "agreement_of_the_methods": "Each of the defect's volumes and slopes has 3 to 4 methods. Of the 17 that aren't close to zero, they agree on every sign, and their range is a median 7% of the largest size. They agree on the order of the charges' volumes.", "series_in_HSE06": {"hydrostatic_pressure": {"volume_change_%": [-1.5, 0.0, 1.5], "pressure_GPa": [3.49, 0.0, -3.21], "band_gap_eV": [6.585, 6.493, 6.4], "charge_+1": {"change_in_formation_energy_meV": [394, 0, -388], "the_same_at_the_conduction_band_meV": [486, 0, -481], "mean_distance_from_La_to_its_7_nearest_O_Å": [2.367, 2.381, 2.396]}, "charge_0": {"change_in_formation_energy_meV": [386, 0, -380], "mean_distance_from_La_to_its_8_nearest_O_Å": [2.389, 2.403, 2.417]}, "charge_-1": {"change_in_formation_energy_meV": [377, 0, -368], "mean_distance_from_La_to_its_8_nearest_O_Å": [2.377, 2.39, 2.403]}, "(+1/0)_above_the_valence_band_eV": [0.137, 0.145, 0.153], "(0/-1)_above_the_valence_band_eV": [0.459, 0.469, 0.481]}, "biaxial_strain_on_(0 0 1)": {"strain_%": [-2.0, -1.0, 0.0, 1.0, 2.0], "stress_GPa": [-8.5, -4.03, 0.0, 3.61, 6.8], "volume_change_per_unit_strain": 1.37, "band_gap_eV": [6.677, 6.583, 6.493, 6.401, 6.307], "rise_of_the_valence_top_beyond_its_mean_slope_meV": [0, 2, 0, 2, 7], "charge_+1": {"change_in_formation_energy_meV": [648, 318, 0, -291, -555], "the_same_at_the_conduction_band_meV": [832, 407, 0, -383, -741], "mean_distance_from_La_to_its_7_nearest_O_Å": [2.358, 2.369, 2.381, 2.393, 2.406]}, "charge_0": {"change_in_formation_energy_meV": [620, 301, 0, -280, -535], "mean_distance_from_La_to_its_8_nearest_O_Å": [2.383, 2.393, 2.403, 2.413, 2.423]}, "charge_-1": {"change_in_formation_energy_meV": [689, 331, 0, -312, -603], "mean_distance_from_La_to_its_8_nearest_O_Å": [2.372, 2.381, 2.39, 2.4, 2.409]}, "(+1/0)_above_the_valence_band_eV": [0.116, 0.128, 0.145, 0.156, 0.164], "(0/-1)_above_the_valence_band_eV": [0.538, 0.499, 0.469, 0.436, 0.401]}, "uniaxial_stress_along_[1 0 0]_unless_another_is_named": {"strain_%": [-1.0, 0.0, 1.0], "stress_GPa": [-3.79, 0.0, 3.49], "volume_change_per_unit_strain": 0.65, "band_gap_eV": [6.536, 6.493, 6.449], "charge_+1": {"direction": ["[0 1 0]", null, "[1 0 0]"], "change_in_formation_energy_meV": [143, 0, -150], "the_same_at_the_conduction_band_meV": [186, 0, -194], "mean_distance_from_La_to_its_7_nearest_O_Å": [2.375, 2.381, 2.386]}, "charge_0": {"direction": ["[0 1 0]", null, "[1 0 0]"], "change_in_formation_energy_meV": [127, 0, -150], "mean_distance_from_La_to_its_8_nearest_O_Å": [2.398, 2.403, 2.407]}, "charge_-1": {"change_in_formation_energy_meV": [158, 0, -150], "mean_distance_from_La_to_its_8_nearest_O_Å": [2.386, 2.39, 2.395]}, "(+1/0)_above_the_valence_band_eV": [0.129, 0.145, 0.145], "(0/-1)_above_the_valence_band_eV": [0.5, 0.469, 0.469]}}, "run_times": ["HSE06 relaxation and search for lower states of the perfect supercell, in the DFT code (180 atoms): 40 s on one H100.", "HSE06 relaxation and search for lower states, in the DFT code, 3 runs (180 atoms): 39 to 61 s each on one H100.", "HSE06 relaxations and searches for lower states under strain of the perfect supercell, in the DFT code, 4 runs (180 atoms): 57 to 122 s each on one H200.", "HSE06 relaxations and searches for lower states under strain, in the DFT code, 3 runs (180 atoms): 235 to 294 s each on one H100.", "DD-r²SCAN relaxation and search for lower states of the perfect supercell, in the DFT code (180 atoms): 60 s on one H100.", "DD-r²SCAN relaxation and search for lower states, in the DFT code, 3 runs (180 atoms): 53 to 102 s each on one H100.", "r²SCAN relaxation and search for lower states of the perfect supercell, in the DFT code (180 atoms): 416 s on 8 vCPUs (AMD EPYC).", "r²SCAN relaxation and search for lower states, in the DFT code, 3 runs (180 atoms): 449 to 1,597 s each on 8 vCPUs (Intel Xeon).", "HSEsol relaxation and search for lower states of the perfect supercell, in the DFT code (180 atoms): 60 s on one H100.", "HSEsol relaxation and search for lower states, in the DFT code, 3 runs (180 atoms): 50 to 85 s each on one H100."]}